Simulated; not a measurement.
{"material": "P6₃/mmc AlTi₄N₃(0001) on F-43m SiGe(110)", "family": "metals on semiconductors and insulators", "design": {"substrate": "SiGe", "film": "AlTi4N3", "fit": 1}, "method": "One abrupt interface between two stoichiometric slabs in vacuum, at 0 K, with the film strained to the substrate. Indices are on the axes of each space group's standard setting. Each crystal was relaxed beforehand in r²SCAN+rVV10 in VASP. The learned potential PET-MAD ranked its faces and endings, and with D3 chose the arrangement, and but for magnetic metals and some other magnets set the film's thinning and inner displacements and each slab's far face, which DFT holds as they are. r²SCAN+rVV10 in our DFT code (PAW, 480 eV, dipole correction) relaxed up to 6 Å on each side of the interface, and the same atoms of each slab alone, for up to three pairs of endings. The values are those of the pair with the highest work of separation less the cost of its two cuts, which is the potential's less what the bare slabs gain in DFT. Band edges are those of the unstrained bulk crystals in HSE06, plus any spin–orbit shift from r²SCAN in VASP, lined up by the atoms' potentials in each slab's middle, and followed to the interface along any field there.", "check_against_measurements": {"summary": "The barriers were compared with published measurements on 249 pairs, whatever face was measured and with a pair's two barriers related by its measured gap, and were 0.45 eV off for electrons and 0.53 for holes (root mean square), with the largest misses on wide gaps. Their differences between two substrates under one metal beat predicting none, though for electrons only narrowly without the gaps of over 5 eV, but those between two metals on one substrate didn't: they were 0.44 eV off against 0.38, though 70% of those measured at 0.2 eV or more had the right sign. The works were compared with those of 62 pairs, mostly from liquid drops on ceramics or glass and then raised by 28% (the median by which the solid metals' calculated surface energies exceed their liquids' measured surface tensions), and were 0.76 J/m² too high on average, most of all on nitrides, SiC and diamond, and their differences were worse than predicting none (1.04 against 0.54 J/m²). The dipole is unchecked. Where two metals' barriers were calculated to differ by 0.65 eV or more, the measured difference was typically a third of that, so a ranking of metals is the calculation's, and may not hold in real contacts. The 25 electron barriers that were calculated at 0.6 eV or less, with 1.5 eV or more for holes, were 0.5 eV too low on average. About a fifth of the library was added after this comparison: most of its magnets, ordered alloys and semimetals, every crystal of over 24 atoms, and those with Pr, Nd or a noble gas. Eleven electron barriers with those metals, seven of them Cr's, were then 0.77 eV off, or 0.43 without Cr on BN, which was 2.2 eV too low. Three more were stopped unfinished.", "properties": {"electron barrier": {"bar": "missed, with an error in a change of substrate of 0.63 eV, against a bar of 0.40 and 1.31 for predicting no change", "least_change_taken_as_resolved": "0.65 eV"}, "hole barrier": {"bar": "missed, with an error in a change of substrate of 0.80 eV, against a bar of 0.40 and 1.71 for predicting no change", "least_change_taken_as_resolved": "0.8 eV"}}, "failed": {"a barrier's change between two metals on one substrate": "an error of 0.44 eV, against a bar of 0.40 and 0.38 for predicting no change", "work of separation": "an error in a change of 1.04 J/m², against a bar of 0.45 and 0.54 for predicting no change"}}, "known_limit": "Against measurements of liquid metals on crystals with a gap, this method's works of separation did worse than predicting no change. They are those of ideal, clean faces, and can be many times the measured ones, above all on diamond, SiC and nitrides. Our DFT code often warns that a k-mesh, which is shifted off Γ, lacks the crystal's symmetry. For 107 bulk crystals with that warning, the HSE06 gaps were within 0.1 eV of VASP's. Its effect on the slabs is untested.", "warnings": ["Nothing tests how far the two crystals would react in time, or whether this interface could be grown. Other faces, endings or oxygen contents can give very different values."], "caution": "Some of these results are doubtful; see the notes after them.", "substrate": {"formula": "SiGe", "space_group": "F-43m", "lattice_lengths_A": [5.53, 5.53, 5.53], "face": "(110)", "cells_in_the_ending": 1, "outer_planes_before_relaxing": "SiGe, SiGe at 2.0 Å", "on_the_relaxed_bare_face": "each element's outermost atom lies at a depth of 0.0 Å for Ge and 0.8 Å for Si", "hse06_gap_eV": 1.01, "r2scan_rvv10_gap_without_spin_orbit_coupling_eV": 0.72, "spin_orbit_coupling_included": true, "bare_ionisation_energy_eV": 5.17, "bare_electron_affinity_eV": 4.16}, "film": {"formula": "AlTi4N3", "space_group": "P6_3/mmc", "lattice_lengths_A": [2.978, 2.978, 23.392], "face": "(0001)", "cells_in_the_ending": 1, "outer_planes_before_relaxing": "Ti, N at 1.2 Å, Ti at 2.4 Å", "on_the_relaxed_bare_face": "each element's outermost atom lies at a depth of 0.0 Å for Ti, 1.1 Å for N and 9.3 Å for Al", "note": "The lattice lengths are the unstrained crystal's, and the bare levels the strained film's.", "bare_work_function_eV": 4.88}, "fit": "11 cells of AlTi₄N₃(0001) on 4 of SiGe(110), with [5-4-10] along [1-10], in 86.5 Å² and 192 atoms; the film is strained by +4.5% and −2.0% in the plane and −0.6% along its normal", "values": {"electron_barrier_eV": 0.64, "hole_barrier_eV": 0.37, "work_of_separation_J_per_m2": 3.82, "shortest_distance_across_A": 2.49, "interface_dipole_eV": 0.09}, "standard_errors": {}, "definitions": {"electron_barrier_eV": "The substrate's conduction edge less the Fermi level.", "hole_barrier_eV": "The Fermi level less the substrate's valence edge.", "work_of_separation_J_per_m2": "The energy to part the interface into two relaxed slabs, with the film still strained.", "shortest_distance_across_A": "The shortest distance between an atom of the substrate and one of the film.", "interface_dipole_eV": "How far joining raises the film's levels against the substrate's, from where a common vacuum level puts them."}, "search": ["the learned potential PET-MAD, with D3's dispersion, relaxed 32 placings of 2 pairs of endings, and has a work of separation of 3.99 J/m² for this one", "SiGe ends, before relaxing and in one cell of its face, in SiGe, SiGe at 2.0 Å", "AlTi₄N₃ ends, before relaxing and in one cell of its face, in Ti, N at 1.2 Å, Ti at 2.4 Å", "the far face of SiGe, away from the interface, is capped with hydrogen, which the count of atoms includes"], "other_endings": [], "bonding": "shortest distance across 2.49 Å (Ti–Ge, the film's atom first); contacts within 1.17 times their covalent radii and 0.7 Å of both atoms' shortest: Ti–Ge 13.9 per nm² at 2.49–2.96 Å, Ti–Si 13.9 per nm² at 2.51–2.95 Å", "structure": {"cell_A": [[7.821, 0.0, 0.0], [0.0, 11.061, 0.0], [0.0, 0.0, 48.0]], "symbols": "Ge Si Ge Si Ge Si Ge Si Ge Si Ge Si Ge Si Ge Si Ge Si Ge Si Ge Si Ge Si H H Ge Si Ge Si Ge Si Ge Si Ge Si Ge Si Ge Si Ge Si Ge Si Ge Si Ge Si Ge Si H H Ge Si Ge Si Ge Si Ge Si Ge Si Ge Si Ge Si Ge Si Ge Si Ge Si Ge Si Ge Si H H Ge Si Ge Si Ge Si Ge Si Ge Si Ge Si Ge Si Ge Si Ge Si Ge Si Ge Si Ge Si H H Al Ti N Ti N Ti N Ti Al Ti N Ti N Ti N Ti Al Ti N Ti N Ti N Ti Al Ti N Ti N Ti N Ti Al Ti N Ti N Ti N Ti Al Ti N Ti N Ti N Ti Al Ti N Ti N Ti N Ti Al Ti N Ti N Ti N Ti Al Ti N Ti N Ti N Ti Al Ti N Ti N Ti N Ti Al Ti N Ti N Ti N Ti", "substrate_atoms": 104, "positions_from_the_learned_potential_A": [[1.96, 2.75, 8.17], [3.92, 1.4, 8.15], [0.01, 0.0, 10.09], [1.96, 4.15, 10.09], [1.96, 2.77, 12.04], [0.0, 1.38, 12.04], [0.0, 0.0, 14.0], [1.96, 4.15, 14.0], [1.96, 2.77, 15.95], [0.0, 1.38, 15.95], [0.0, 5.53, 17.91], [1.96, 4.15, 17.91], [1.96, 2.77, 19.86], [0.0, 1.38, 19.86], [0.0, 0.0, 21.82], [1.96, 4.15, 21.82], [1.96, 2.77, 23.77], [0.0, 1.38, 23.77], [7.8, 0.04, 25.77], [1.93, 4.08, 25.76], [1.92, 2.76, 27.79], [0.02, 1.28, 27.85], [0.29, 10.84, 29.76], [1.51, 4.2, 29.73], [1.96, 3.64, 6.91], [3.92, 0.52, 6.94], [1.96, 8.28, 8.17], [3.92, 6.93, 8.15], [0.01, 5.53, 10.09], [1.96, 9.68, 10.09], [1.96, 8.3, 12.04], [0.0, 6.91, 12.04], [0.0, 5.53, 14.0], [1.96, 9.68, 14.0], [1.96, 8.3, 15.95], [0.0, 6.91, 15.95], [0.0, 11.06, 17.91], [1.96, 9.68, 17.91], [1.96, 8.3, 19.86], [0.0, 6.91, 19.86], [0.0, 5.53, 21.82], [1.96, 9.68, 21.82], [1.96, 8.3, 23.77], [0.0, 6.91, 23.77], [0.04, 5.54, 25.72], [1.93, 9.72, 25.71], [2.01, 8.36, 27.65], [0.01, 6.99, 27.62], [7.53, 5.85, 29.64], [2.75, 9.48, 29.71], [1.96, 9.17, 6.91], [3.92, 6.05, 6.94], [5.87, 2.75, 8.17], [0.01, 1.4, 8.15], [3.92, 0.0, 10.09], [5.87, 4.15, 10.09], [5.87, 2.77, 12.04], [3.91, 1.38, 12.04], [3.91, 0.0, 14.0], [5.87, 4.15, 14.0], [5.87, 2.77, 15.95], [3.91, 1.38, 15.95], [3.91, 5.53, 17.91], [5.87, 4.15, 17.91], [5.87, 2.77, 19.86], [3.91, 1.38, 19.86], [3.91, 0.0, 21.82], [5.87, 4.15, 21.82], [5.87, 2.77, 23.77], [3.91, 1.38, 23.77], [3.88, 0.04, 25.74], [5.92, 4.14, 25.73], [5.92, 2.8, 27.7], [3.97, 1.46, 27.68], [4.47, 0.35, 29.7], [5.63, 4.02, 29.76], [5.87, 3.64, 6.91], [0.01, 0.52, 6.94], [5.87, 8.28, 8.17], [0.01, 6.93, 8.15], [3.92, 5.53, 10.09], [5.87, 9.68, 10.09], [5.87, 8.3, 12.04], [3.91, 6.91, 12.04], [3.91, 5.53, 14.0], [5.87, 9.68, 14.0], [5.87, 8.3, 15.95], [3.91, 6.91, 15.95], [3.91, 11.06, 17.91], [5.87, 9.68, 17.91], [5.87, 8.3, 19.86], [3.91, 6.91, 19.86], [3.91, 5.53, 21.82], [5.87, 9.68, 21.82], [5.87, 8.3, 23.77], [3.91, 6.91, 23.77], [3.9, 5.42, 25.66], [5.84, 9.72, 25.71], [5.8, 8.21, 27.54], [3.84, 6.85, 27.52], [3.61, 5.86, 29.66], [5.28, 8.92, 29.72], [5.87, 9.17, 6.91], [0.01, 6.05, 6.94], [5.62, 3.88, 41.09], [5.18, 2.19, 38.88], [6.85, 2.52, 37.74], [5.67, 3.86, 36.55], [5.22, 2.18, 35.32], [6.88, 2.52, 34.08], [5.74, 3.85, 32.95], [5.24, 2.2, 31.72], [7.75, 5.9, 41.09], [7.31, 4.2, 38.88], [1.16, 4.53, 37.74], [7.81, 5.87, 36.55], [7.35, 4.2, 35.32], [1.2, 4.55, 34.08], [0.02, 5.87, 32.88], [7.39, 4.18, 31.73], [2.77, 4.89, 41.09], [2.34, 3.2, 38.88], [4.01, 3.53, 37.74], [2.83, 4.87, 36.55], [2.37, 3.19, 35.33], [4.05, 3.5, 34.1], [2.87, 4.86, 32.9], [2.42, 3.18, 31.82], [7.04, 8.91, 41.09], [6.6, 7.22, 38.88], [0.45, 7.55, 37.74], [7.1, 8.89, 36.55], [6.64, 7.22, 35.31], [0.48, 7.55, 34.03], [7.12, 8.9, 32.84], [6.65, 7.24, 31.71], [2.06, 7.91, 41.09], [1.63, 6.21, 38.88], [3.3, 6.55, 37.74], [2.12, 7.88, 36.55], [1.66, 6.22, 35.31], [3.32, 6.55, 34.06], [2.14, 7.86, 32.85], [1.69, 6.15, 31.69], [4.91, 6.9, 41.09], [4.47, 5.21, 38.88], [6.14, 5.54, 37.74], [4.96, 6.88, 36.55], [4.51, 5.2, 35.32], [6.19, 5.55, 34.09], [5.01, 6.87, 32.87], [4.57, 5.15, 31.86], [6.33, 0.87, 41.09], [5.89, 10.24, 38.88], [7.56, 10.57, 37.74], [6.39, 0.85, 36.55], [5.92, 10.22, 35.31], [7.58, 10.54, 34.08], [6.42, 0.85, 32.88], [5.97, 10.27, 31.71], [1.35, 10.92, 41.09], [0.92, 9.23, 38.88], [2.59, 9.56, 37.74], [1.41, 10.9, 36.55], [0.95, 9.22, 35.31], [2.61, 9.54, 34.08], [1.41, 10.88, 32.92], [0.99, 9.26, 31.71], [4.2, 9.92, 41.09], [3.76, 8.22, 38.88], [5.43, 8.56, 37.74], [4.25, 9.9, 36.55], [3.79, 8.22, 35.31], [5.45, 8.55, 34.05], [4.28, 9.89, 32.85], [3.8, 8.16, 31.7], [0.64, 2.88, 41.09], [0.2, 1.19, 38.88], [1.87, 1.52, 37.74], [0.7, 2.86, 36.55], [0.24, 1.17, 35.32], [1.92, 1.51, 34.09], [0.75, 2.89, 32.93], [0.27, 1.23, 31.84], [3.48, 1.87, 41.09], [3.05, 0.18, 38.88], [4.72, 0.51, 37.74], [3.54, 1.85, 36.55], [3.08, 0.16, 35.32], [4.75, 0.51, 34.07], [3.6, 1.82, 32.9], [3.04, 0.15, 31.79]], "relaxed_positions_A": [[1.96, 2.75, 8.17], [3.92, 1.4, 8.15], [0.01, 0.0, 10.09], [1.96, 4.15, 10.09], [1.96, 2.77, 12.04], [0.0, 1.38, 12.04], [0.0, 0.0, 14.0], [1.96, 4.15, 14.0], [1.96, 2.77, 15.95], [0.0, 1.38, 15.95], [0.0, 5.53, 17.91], [1.96, 4.15, 17.91], [1.96, 2.77, 19.86], [0.0, 1.38, 19.86], [0.0, 0.0, 21.82], [1.96, 4.15, 21.82], [1.96, 2.77, 23.77], [0.0, 1.38, 23.77], [7.81, 0.05, 25.77], [1.94, 4.07, 25.76], [1.94, 2.78, 27.82], [0.03, 1.28, 27.87], [0.21, 10.8, 29.77], [1.53, 4.21, 29.77], [1.96, 3.64, 6.91], [3.92, 0.52, 6.94], [1.96, 8.28, 8.17], [3.92, 6.93, 8.15], [0.01, 5.53, 10.09], [1.96, 9.68, 10.09], [1.96, 8.3, 12.04], [0.0, 6.91, 12.04], [0.0, 5.53, 14.0], [1.96, 9.68, 14.0], [1.96, 8.3, 15.95], [0.0, 6.91, 15.95], [0.0, 11.06, 17.91], [1.96, 9.68, 17.91], [1.96, 8.3, 19.86], [0.0, 6.91, 19.86], [0.0, 5.53, 21.82], [1.96, 9.68, 21.82], [1.96, 8.3, 23.77], [0.0, 6.91, 23.77], [0.06, 5.55, 25.72], [1.94, 9.73, 25.7], [2.02, 8.38, 27.65], [0.02, 7.0, 27.62], [7.56, 5.89, 29.68], [2.72, 9.44, 29.74], [1.96, 9.17, 6.91], [3.92, 6.05, 6.94], [5.87, 2.75, 8.17], [0.01, 1.4, 8.15], [3.92, 0.0, 10.09], [5.87, 4.15, 10.09], [5.87, 2.77, 12.04], [3.91, 1.38, 12.04], [3.91, 0.0, 14.0], [5.87, 4.15, 14.0], [5.87, 2.77, 15.95], [3.91, 1.38, 15.95], [3.91, 5.53, 17.91], [5.87, 4.15, 17.91], [5.87, 2.77, 19.86], [3.91, 1.38, 19.86], [3.91, 0.0, 21.82], [5.87, 4.15, 21.82], [5.87, 2.77, 23.77], [3.91, 1.38, 23.77], [3.89, 0.05, 25.74], [5.94, 4.15, 25.72], [5.93, 2.82, 27.71], [4.0, 1.46, 27.69], [4.47, 0.34, 29.72], [5.61, 3.92, 29.81], [5.87, 3.64, 6.91], [0.01, 0.52, 6.94], [5.87, 8.28, 8.17], [0.01, 6.93, 8.15], [3.92, 5.53, 10.09], [5.87, 9.68, 10.09], [5.87, 8.3, 12.04], [3.91, 6.91, 12.04], [3.91, 5.53, 14.0], [5.87, 9.68, 14.0], [5.87, 8.3, 15.95], [3.91, 6.91, 15.95], [3.91, 11.06, 17.91], [5.87, 9.68, 17.91], [5.87, 8.3, 19.86], [3.91, 6.91, 19.86], [3.91, 5.53, 21.82], [5.87, 9.68, 21.82], [5.87, 8.3, 23.77], [3.91, 6.91, 23.77], [3.9, 5.41, 25.66], [5.84, 9.73, 25.71], [5.8, 8.22, 27.54], [3.85, 6.86, 27.51], [3.62, 6.0, 29.7], [5.29, 8.89, 29.75], [5.87, 9.17, 6.91], [0.01, 6.05, 6.94], [5.61, 3.87, 41.13], [5.18, 2.18, 38.92], [6.85, 2.51, 37.79], [5.67, 3.85, 36.6], [5.21, 2.17, 35.36], [6.88, 2.52, 34.11], [5.73, 3.83, 32.96], [5.24, 2.18, 31.79], [7.75, 5.89, 41.13], [7.31, 4.19, 38.92], [1.16, 4.53, 37.79], [7.8, 5.86, 36.6], [7.34, 4.19, 35.36], [1.18, 4.55, 34.12], [0.02, 5.86, 32.91], [7.41, 4.19, 31.76], [2.77, 4.88, 41.13], [2.33, 3.19, 38.92], [4.0, 3.52, 37.79], [2.83, 4.86, 36.6], [2.36, 3.19, 35.37], [4.03, 3.49, 34.14], [2.86, 4.84, 32.91], [2.4, 3.15, 31.87], [7.04, 8.9, 41.13], [6.6, 7.21, 38.92], [0.45, 7.54, 37.79], [7.09, 8.88, 36.6], [6.63, 7.21, 35.34], [0.46, 7.55, 34.06], [7.1, 8.89, 32.86], [6.65, 7.22, 31.77], [2.06, 7.9, 41.13], [1.62, 6.2, 38.92], [3.29, 6.54, 37.79], [2.12, 7.88, 36.6], [1.65, 6.21, 35.35], [3.32, 6.53, 34.09], [2.12, 7.86, 32.88], [1.69, 6.16, 31.71], [4.9, 6.89, 41.13], [4.47, 5.2, 38.92], [6.14, 5.53, 37.79], [4.96, 6.87, 36.6], [4.5, 5.2, 35.36], [6.17, 5.53, 34.12], [5.0, 6.85, 32.89], [4.56, 5.14, 31.85], [6.32, 0.86, 41.13], [5.89, 10.23, 38.92], [7.56, 10.56, 37.79], [6.38, 0.84, 36.6], [5.91, 10.22, 35.35], [7.57, 10.53, 34.1], [6.42, 0.85, 32.9], [5.97, 10.25, 31.75], [1.35, 10.91, 41.13], [0.91, 9.22, 38.92], [2.58, 9.55, 37.79], [1.4, 10.89, 36.6], [0.94, 9.21, 35.35], [2.61, 9.55, 34.1], [1.39, 10.88, 32.92], [0.97, 9.24, 31.72], [4.19, 9.91, 41.13], [3.76, 8.21, 38.92], [5.43, 8.55, 37.79], [4.25, 9.89, 36.6], [3.78, 8.21, 35.35], [5.43, 8.54, 34.08], [4.26, 9.88, 32.88], [3.78, 8.15, 31.73], [0.64, 2.87, 41.13], [0.2, 1.18, 38.92], [1.87, 1.51, 37.79], [0.69, 2.85, 36.6], [0.23, 1.16, 35.37], [1.91, 1.5, 34.13], [0.73, 2.9, 32.94], [0.26, 1.22, 31.86], [3.48, 1.86, 41.13], [3.04, 0.17, 38.92], [4.71, 0.5, 37.79], [3.54, 1.84, 36.6], [3.08, 0.15, 35.36], [4.74, 0.5, 34.1], [3.6, 1.8, 32.9], [3.05, 0.13, 31.82]], "largest_force_eV_per_A": 0.063}, "notes_on_the_results": {"warnings": ["Alone, the slab of SiGe has states deep in its gap, as a face that isn't fully reconstructed does. Its bare levels, the dipole and the work may therefore be far from a real surface's, and so may the line-up where the crystals hardly bond."]}, "run_times": ["structure search with the learned potential PET-MAD and D3 (192 atoms): 409 s on 16 vCPUs (AMD EPYC).", "r²SCAN+rVV10 potentials and edges of a bulk crystal in our DFT code (2 atoms): 3 s on 16 vCPUs (AMD EPYC).", "HSE06 band edges of a bulk crystal in our DFT code (2 atoms): 4 s on 16 vCPUs (AMD EPYC).", "r²SCAN+rVV10 relaxation of a slab in our DFT code, 3 runs (88 to 192 atoms): 64 to 441 s each on 16 vCPUs (AMD EPYC, Intel Xeon).", "r²SCAN+rVV10 single point of a slab in our DFT code (192 atoms): 192 s on 60 vCPUs (AMD EPYC).", "r²SCAN+rVV10 single point of a slab in our DFT code, 2 runs (88 to 104 atoms): 72 to 178 s each on 16 vCPUs (AMD EPYC, Intel Xeon)."]}